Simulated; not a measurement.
{"reaction": "BBr3 + AlH(CH3)2 → BHBr2 + Al(CH3)2Br", "what": "Exchange of ligands in the gas: Br on B changes places with H on the Al of AlH(CH3)2.", "about": "One reaction of two uncharged molecules in the gas. The first is a precursor for atomic layer or chemical vapour deposition, a fragment of one or the product of its earlier exchanges, and the other a co-reactant, etchant, by-product or radical that it may meet. Such reactions run where doses overlap, and are only analogues of those on a surface. The reaction was listed by rule, so the same pair may react faster in another way, and its molecules may never have been made. Each is taken as a monomer, though some, such as BH3 and many of Al's, dimerise. Formulas show which atoms are joined, and no multiple bonds.", "method": {"program": "PySCF 2.15.1, in Gaussian basis sets with density fitting. Elements beyond Kr have scalar-relativistic core potentials, and lighter ones no relativity.", "search": "The learned potential OrbMol-v2 searched each molecule's shapes, conformers and spins. It sought the path from random guesses with the bonds half made, and by drawing the free molecules together, and followed each saddle down on both sides. Isomers of one complex are taken to interconvert freely.", "structures": "The lowest few forms of each molecule and the lowest path's saddles were relaxed in ωB97X-D3(BJ), in def2-TZVP with def2-SVP on C and H. So were that path's intermediates, and the reactants' complex and the deepest one where the potential binds them by over 34 kJ/mol, in one whole spin. That functional also gave the harmonic vibrations (by finite differences), the dipoles, the Mayer bond orders and the Hirshfeld charges, whose free atoms are spherical, spin-restricted Hartree–Fock ones.", "energies": "Single points on those structures in def2-TZVPD, with no counterpoise correction. ωB97M-V is the main method, and each molecule has the spin that is lowest in it. Open shells are unrestricted, and so is a singlet saddle, pair's complex or molecule with a partly filled d shell, where ωB97X-D3(BJ) finds that lower. Those states were tested for stability only in that functional, from which the others start. The d⁰ molecules of Cr, Ru and Os were tested too, unless a doubt says otherwise, but are taken as open shells only where all four functionals prefer that by 8 kJ/mol or more, since exact exchange favours it. Other singlet molecules are restricted and untested. r²SCAN has no exact exchange, and usually puts barriers too low. Spin–orbit coupling is left out, but for the levels of free O, OH and halogen atoms, which are from separate first-order PBE0 runs in our DFT code.", "CCSD(T)": "On restricted Hartree–Fock orbitals with a frozen core, in def2-TZVPP, plus MP2's change on going to def2-QZVPP. It isn't extrapolated to a complete basis. Transition metals' outer s and p shells, and the d shells of Ga to Br and In to I, are correlated in these valence bases with no counterpoise correction, which overbinds their saddles and complexes (by up to 26 kJ/mol, or 39%, in a few tests in MP2).", "thermal_terms": "Ideal gases at 1 bar, of rigid rotors with unscaled harmonic vibrations, each in one conformer. The entropy of modes under about 100 cm⁻¹ is damped by Grimme's formula. All the methods share these terms.", "rates": "Transition-state theory from the free reactants over each saddle, with Eckart's tunnelling. That is in series with their meeting, as hard spheres 5 Å across, and with the products' parting, by detailed balance with such a meeting (or for a single product, with its falling apart at kT/h). They're forward rates, in the limit of high pressure, with any complex in a steady state. An error of 10 kJ/mol changes one eightfold at 300 °C. The shared entropies' error can be tenfold too, and isn't in the spread."}, "known_errors": ["Against measurements on small molecules, ωB97M-V missed three of our five marks. Its reaction enthalpies are off by 7 kJ/mol on average (8%) in 27 cases with no transition metal, which passed, and by 20 (24%) in 14 with one, which missed. Its 16 rates of abstraction are off threefold on average, which passed. Its 12 other rates are off twentyfold, and their changes between like cases by 106%, which missed. The worst are its only two of transition metals: Ti(NMe2)4 with NH3 is ten million times too slow, for no known reason, and Fe(CO)4 with H2, which changes spin, 20,000 times too fast. Its 20 activation energies are off by 7 kJ/mol (42%), which missed. In that order CCSD(T), which lacks that Ti case, is off by 6%, 16%, elevenfold, eightfold and 21%. Four more cases have no calculated rate. Nearly all the rates are of silanes and germanes, and none is of Mo, W, Ru, Rh or Ir, nor of an exchange between centres, a silylation, an addition to an oxo or a transfer of O.", "In 47 random cases with a rate, most of them small, a separate search from other random starts gave one over ten times higher in 1 (2%), by 300,000 times, and over ten times lower in 2.", "DFT refines only the potential's lowest saddle for a stage, unless that fails. "], "molecules": {"BBr3": {"spin": "singlet", "reacting_bonds": ["B–Br 1.89 Å, order 1.38"], "charges_e": ["B +0.09"], "dipole_D": 0.0, "symmetry_number": 6}, "AlH(CH3)2": {"spin": "singlet", "reacting_bonds": ["Al–H 1.59 Å, order 0.94"], "charges_e": ["Al +0.55"], "dipole_D": 0.75, "symmetry_number": 2}, "BHBr2": {"spin": "singlet", "reacting_bonds": ["B–H 1.19 Å, order 0.99"], "charges_e": ["B +0.12"], "dipole_D": 0.44, "symmetry_number": 2}, "Al(CH3)2Br": {"spin": "singlet", "reacting_bonds": ["Al–Br 2.27 Å, order 1.12"], "charges_e": ["Al +0.55"], "dipole_D": 2.3, "symmetry_number": 2}}, "reaction_enthalpy_at_298_K_kJ_mol": {"ωB97M-V": -109.6, "PW6B95-D3(BJ)": -109.2, "PBE0-D3(BJ)": -107.6, "r²SCAN-D4": -109.2, "CCSD(T)": -109.9, "range": "2.3 kJ/mol, 2% of their mean size", "signs": "agree"}, "of_which_zero_point_kJ_mol": 7.9, "reaction_entropy_at_298_K_J_mol_K": 9.5, "ωB97M-V_reaction_free_energy_at_1_bar_kJ_mol": {"100 °C": -113.1, "200 °C": -113.9, "300 °C": -114.6, "400 °C": -115.3}, "paths": [{"whole_spin": "singlet", "tries": 64, "path": "The lowest found. A lower one may exist.", "stages": [{"no_barrier": "On the potential the free reactants can fall together into the products' complex with no barrier. ωB97X-D3(BJ) single points at 25 places on that approach, from +1 to -201 kJ/mol over those molecules in their lowest spins, show none over 4 kJ/mol, though one between two of them wouldn't show, and that functional and basis tend to bind more than ωB97M-V does."}], "lowest_complexes_found": [{"what": "the products' complex", "enthalpy_over_the_free_reactants_at_298_K_kJ_mol": {"ωB97M-V": -161.1, "PW6B95-D3(BJ)": -164.2, "PBE0-D3(BJ)": -168.8, "r²SCAN-D4": -160.8, "range": "8.0 kJ/mol, 5% of their mean size", "signs": "agree"}, "entropy_at_298_K_J_mol_K": -169.0, "parting": ["B–Br 2.10 Å, order 0.83", "Al–H 3.48 Å, order 0.00"], "forming": ["B–H 1.19 Å, order 1.00", "Al–Br 2.46 Å, order 0.59"], "other_bonds_between_the_two": ["Br–Al 2.46 Å, order 0.59"], "charge_on_the_first_reactants_atoms_e": -0.04}]}], "rates": {"no_saddle": "The methods enter only by the reaction's free energy, so their agreement says nothing of the rate's error.", "°C": [100, 200, 300, 400], "log10_rate_constant_cm3_per_molecule_and_s": {"hard spheres": [-9.5, -9.4, -9.4, -9.4]}, "ωB97M-V_log10_chance_per_collision": [0.0, 0.0, 0.0, 0.0], "ωB97M-V_limited_at_300_°C_by": "the reactants' meeting, so this is only a ceiling, and the need to line up can make the real rate far lower"}, "run_times": ["search over shapes, conformers and spins, with the learned potential OrbMol-v2, 4 runs (4 to 10 atoms): 13 to 22 s each on 4 vCPUs (AMD EPYC, Intel Xeon).", "ωB97X-D3(BJ) relaxations and vibrations, and single points in four functionals, in PySCF (4 atoms): 130 s on 8 vCPUs (AMD EPYC).", "ωB97X-D3(BJ) relaxations and vibrations, and single points in four functionals, in PySCF, 3 runs (4 to 10 atoms): 90 to 243 s each on 4 vCPUs (AMD EPYC).", "search for a reaction's path, with the learned potential OrbMol-v2 (14 atoms): 234 s on 16 vCPUs (AMD EPYC).", "ωB97X-D3(BJ) single points along a path, in PySCF (14 atoms): 477 s on 8 vCPUs (Intel Xeon).", "ωB97X-D3(BJ) relaxation of a complex, its vibrations, and single points in four functionals, in PySCF (14 atoms): 1,508 s on 8 vCPUs (Intel Xeon).", "CCSD(T) in a triple-zeta basis, and MP2 in that and a quadruple-zeta one, in PySCF, 3 runs (4 to 10 atoms): 49 to 348 s each on 8 vCPUs (AMD EPYC).", "CCSD(T) in a triple-zeta basis, and MP2 in that and a quadruple-zeta one, in PySCF (10 atoms): 158 s on 4 vCPUs (AMD EPYC)."]}